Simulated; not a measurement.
{"series": "Adsorbed atoms at the A step (close-packed, with a square microfacet) on Ni(111)", "what_changes": "the guest", "about": "These values are gathered from the members' own records, and the series may have further members that aren't given here. A pair of members is compared in the methods that have both. The methods disagree on it if two put it in opposite orders, each by more than any stated margin, and it's otherwise too close to tell if one is within that margin. Signs are counted likewise. A percentage is null where the mean size is within the margin. Agreement between methods doesn't show that they're right.", "quantities": [{"quantity": "the binding to the step, in eV", "methods_and_checks": ["Single points in VASP on PBEsol's structures, each stretched to the method's own bulk lattice, at 0 K and with no reconstruction. The method missed our check of whether guests gather at steps: r²SCAN+rVV10 matched 27 of 29 observations on our usual k-mesh, but so does always guessing steps. The cell's size is the largest numerical error that we found. In PBEsol tests of guests on Cu, Mo and Ru, terraces about 1.5 times as wide moved the binding by 0.01 to 0.12 eV, which is 5 to 40% of those over 0.1 eV."], "members": [{"member": "O", "note": "The single points leave forces of up to 0.41 eV/Å in r²SCAN+rVV10, so relaxing further in that method would change the energy more than usual.", "r²SCAN+rVV10": 0.17, "PBEsol": 0.18, "RPBE": 0.17}, {"member": "S", "note": "The single points leave forces of up to 0.54 eV/Å in r²SCAN+rVV10, so relaxing further in that method would change the energy more than usual.", "r²SCAN+rVV10": 0.61, "PBEsol": 0.56, "RPBE": 0.36}], "agreement": {"margin": 0.05, "all methods": {"on_each_member's_sign": {"agree": 2, "disagree": 0}, "on_each_pair's_order": {"agree": 1, "disagree": 0}}, "PBEsol against r²SCAN+rVV10": {"on_each_member's_sign": {"agree": 2, "disagree": 0}, "on_each_pair's_order": {"agree": 1, "disagree": 0}, "mean_difference": -0.02, "mean_absolute_difference_as_percent_of_the_mean_size": 7.7, "mean_absolute_difference_in_changes_between_members_as_percent_of_their_mean_size": 13.6}, "RPBE against r²SCAN+rVV10": {"on_each_member's_sign": {"agree": 2, "disagree": 0}, "on_each_pair's_order": {"agree": 1, "disagree": 0}, "mean_difference": -0.125, "mean_absolute_difference_as_percent_of_the_mean_size": 32.1, "mean_absolute_difference_in_changes_between_members_as_percent_of_their_mean_size": 56.8}}}]}